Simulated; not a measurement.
{"series": "Core-level shifts of the host's atoms around an interstitial guest next to an interstitial H in α-quartz SiO₂", "what_changes": "the guest and the charge, and with them at times the shape or the kind of site", "about": "These values are gathered from the members' own records, and the series may have further members that aren't given here. A pair of members is compared in the methods that have both. The methods disagree on it if two put it in opposite orders, each by more than any stated margin, and it's otherwise too close to tell if one is within that margin. Signs are counted likewise. A percentage is null where the mean size is within the margin. Agreement between methods doesn't show that they're right.", "quantities": [{"quantity": "the Si 2p shift of the defect's own Si, or else of the one whose bonds it changes most, or if our count of bonds finds none, of the one within 5.5 Å that has the largest initial-state shift, against its own site in the perfect crystal (or, if it's on none, the mean of the sites), in eV", "methods_and_checks": ["Each is a ΔSCF shift in VASP, with a whole core hole, on r²SCAN's structure in a cell of 144 sites, and is positive for a higher binding energy. A small v is a vacancy. This method missed its lab check: r²SCAN's shifts of hosts' atoms were a mean 56% off those measured for the same bonds at surfaces, at interfaces and in films, mostly too large at charged defects and too small at neutral ones, and its shifts of guests were 89% off. That of Si–H in silicon had the wrong sign, and no metal's line was checked. In our tests on a few gas molecules, the frozen core of this PAW file for Si made Si 2p shifts about 10% larger than all-electron ΔSCF's in PySCF with bonds to F or Cl, and about 20% with bonds to O."], "members": [{"member": "F_i–H_i(0)", "note": "The Si is on or near a site of its own, 1.6 Å from the nearest part of the defect, and has 3 O at 1.60 to 1.62 Å and 1 F at 1.62 Å. Another Si's initial-state shift in r²SCAN is the other way, -0.19 eV against this one's +0.17.", "r²SCAN": 0.18, "HSE06": 0.19, "PBEsol": 0.13}, {"member": "H_i–H_i(0)", "note": "The Si is on or near a site of its own, 2.5 Å from the nearest part of the defect, and has 4 O at 1.61 to 1.62 Å. It was chosen for its initial-state shift.", "r²SCAN": 0.06, "HSE06": 0.07, "PBEsol": 0.05}], "agreement": {"margin": 0.1, "all methods": {"on_each_member's_sign": {"agree": 1, "disagree": 0, "too_close_to_tell": 1}, "on_each_pair's_order": {"agree": 0, "disagree": 0, "too_close_to_tell": 1}}, "HSE06 against r²SCAN": {"on_each_member's_sign": {"agree": 1, "disagree": 0, "too_close_to_tell": 1}, "on_each_pair's_order": {"agree": 1, "disagree": 0}, "mean_difference": 0.01, "mean_absolute_difference_as_percent_of_the_mean_size": 8.3, "mean_absolute_difference_in_changes_between_members_as_percent_of_their_mean_size": 0.0}, "PBEsol against r²SCAN": {"on_each_member's_sign": {"agree": 1, "disagree": 0, "too_close_to_tell": 1}, "on_each_pair's_order": {"agree": 0, "disagree": 0, "too_close_to_tell": 1}, "mean_difference": -0.03, "mean_absolute_difference_as_percent_of_the_mean_size": 25.0, "mean_absolute_difference_in_changes_between_members_as_percent_of_their_mean_size": 33.3}}}, {"quantity": "the O 1s shift of any O that is bonded to H, or else of the defect's own O, or else of the one whose bonds it changes most, or if our count of bonds finds none, of the one within 5.5 Å that has the largest initial-state shift, against its own site in the perfect crystal (or, if it's on none, the mean of the sites), in eV", "methods_and_checks": ["Each is a ΔSCF shift in VASP, with a whole core hole, on r²SCAN's structure in a cell of 144 sites, and is positive for a higher binding energy. A small v is a vacancy. This method missed its lab check: r²SCAN's shifts of hosts' atoms were a mean 56% off those measured for the same bonds at surfaces, at interfaces and in films, mostly too large at charged defects and too small at neutral ones, and its shifts of guests were 89% off. That of Si–H in silicon had the wrong sign, and no metal's line was checked."], "members": [{"member": "F_i–H_i(0)", "note": "The O is on or near a site of its own, 1.0 Å from the nearest part of the defect, and has 1 H at 0.97 Å and 1 Si at 1.65 Å. Another O's initial-state shift in r²SCAN is the other way, -0.31 eV against this one's +0.45.", "r²SCAN": 0.55, "HSE06": 0.57, "PBEsol": 0.52}, {"member": "H_i–H_i(0)", "note": "The O is on or near a site of its own, 2.2 Å from the nearest part of the defect, and has 2 Si at 1.60 to 1.62 Å. It was chosen for its initial-state shift.", "r²SCAN": -0.1, "HSE06": -0.09, "PBEsol": -0.08}], "agreement": {"margin": 0.1, "all methods": {"on_each_member's_sign": {"agree": 1, "disagree": 0, "too_close_to_tell": 1}, "on_each_pair's_order": {"agree": 1, "disagree": 0}}, "HSE06 against r²SCAN": {"on_each_member's_sign": {"agree": 1, "disagree": 0, "too_close_to_tell": 1}, "on_each_pair's_order": {"agree": 1, "disagree": 0}, "mean_difference": 0.015, "mean_absolute_difference_as_percent_of_the_mean_size": 4.6, "mean_absolute_difference_in_changes_between_members_as_percent_of_their_mean_size": 1.5}, "PBEsol against r²SCAN": {"on_each_member's_sign": {"agree": 1, "disagree": 0, "too_close_to_tell": 1}, "on_each_pair's_order": {"agree": 1, "disagree": 0}, "mean_difference": -0.005, "mean_absolute_difference_as_percent_of_the_mean_size": 7.7, "mean_absolute_difference_in_changes_between_members_as_percent_of_their_mean_size": 7.7}}}]}